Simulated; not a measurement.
{"subject": "Diffusion of F along the Σ5 (310)[001] symmetric tilt boundary of Cu (fcc)", "series": ["Solutes and the host's own atoms diffusing along the Σ5 (310)[001] symmetric tilt boundary of Cu (fcc), in which the moving element changes", "Diffusion of F along grain boundaries of Cu (fcc), in which the boundary changes", "Diffusion of F along the Σ5 (310)[001] symmetric tilt boundary of metals, in which the host changes"], "method": "Plane-wave PAW r²SCAN, at a cutoff of 570 eV, with no spin–orbit coupling, zero-point energy, tunnelling or entropy. The periodic cell has 160 sites and one defect, 9.1 Å from its images. Its size is fixed, as are the atoms at its second boundary, 11.6 Å away. The perfect crystal's cell has 108 sites, and meshes that are about as dense. A learned potential proposed the defect's forms and the hops between them, some of several atoms at once, within about 4.5 Å of the boundary. An optimiser of ours then relaxed on r²SCAN's forces the forms that might be lowest, and the forms and saddles of the lowest routes, aiming at 0.03 eV/Å, on 4 k-points and with a Gaussian smearing of 0.25 eV. Those runs had no spin. It passed by those of the host's hops that the potential, corrected by the case's DFT results, put about 0.3 eV or more under their route's top. Hops in which atoms pass from site to site in a ring round the cell were left out. Each relaxed hop was traced from end to end, in steps that move no atom by more than about 1 Å, so a short one may have no points but its ends and its top. No frequencies were calculated. Each energy is a single point on 32 k-points, with a search for lower electronic states, extrapolated from a smearing of 0.15 eV. There the program solves a few k-points and interpolates to the rest, and the search's trials take a coarser mesh. The other methods are such single points on r²SCAN's deciding structures, on 32 k-points, scaled to their own volume of Cu: PBEsol (510 eV, lengths × 0.9964) and RPBE (510 eV, lengths × 1.0269). Lengths, charges and moments are r²SCAN's. A route is a chain of hops that carries F on without end, at least partly along the named direction, and its migration barrier is its highest point over that defect's lowest form. A guest and its vacancy or extra atom travel together, within about half the cell's width, so routes on which they part are left out. Each activation energy counts from the lowest state in its own cell, so where the boundary binds the mover it can have a higher one than the crystal and still carry more. An activation energy adds the cost of forming that defect from the lowest state of F in the same cell, with the host's atoms taken from or given to the perfect crystal.", "known_errors": "In random cases without a gap, a second search, twice as hard and on another potential, changed the easiest direction's value by 0.03 eV on average (2% of the mean value), and by over 0.1 eV in 4 of 32, and the other direction's by 0.02 eV on average (1% of the mean value), and by over 0.1 eV in 3 of 32. In tests, mostly of metals' grain boundaries, a new search in a cell of about twice the area changed the easiest direction's value by 0.15 eV on average (8% of the mean value), and by over 0.1 eV in 7 of 12, and the other direction's by 0.13 eV on average (6% of the mean value), and by over 0.1 eV in 3 of 11. One ordered boundary or interface at 0 K isn't a real one, which is more disordered and has many routes.", "lab_check": "This sort missed its lab check, of activation energies in metals. Differences between guests in one metal were off by 0.41 eV, or 148% of their measured size. Differences between metals' self-diffusion were off by 0.50 eV, or 54% of their measured size. Most guests' measurements are of the triple product, which includes segregation, and were compared with the route's top over the guest in the perfect crystal. The median of three of our higher-energy boundaries stood for a polycrystal. Each was taken in its easiest direction, though a real polycrystal needs the harder ones too.", "clean_boundary": {"method": "r²SCAN", "crystal": "fcc", "sigma": 5, "disorientation_deg": 36.87, "energy_J_m2": 0.972, "excess_volume_A": 0.33, "work_of_separation_J_m2": 2.82, "roomiest_hole_radius_A": 2.03, "roomiest_hole_radius_in_the_bulk_A": 1.79, "repeat_in_coincidence_cells": 1, "found_by": "A search of 1,189 trials on interatomic potentials, ranked by the learned PET-MAD, varied the grains' slide, the boundary's number of atoms and its repeat, at the crystal's composition. r²SCAN relaxed the lowest candidates, and this is the lowest of those that ended soundly, or the simplest that ties with it."}, "in_the_perfect_crystal": [{"defect": "F on a site", "searched": {"PET-MAD": {"starts": 5, "forms": 1}, "r²SCAN": {"forms": 1}}, "forms": [{"form": "A", "F": {"neighbours_A": {"Cu": [2.23, 2.36, 2.4, 2.41, 2.45, 2.55, 2.61, 2.7, 2.73, 2.75, 2.78, 2.89]}, "next_atom_beyond_those_A": 3.32, "Voronoi_volume_A3": 11.7, "from_the_nearest_Cu_site_A": 0.36, "Bader_charge_e": -0.75}, "over_the_lowest_form_eV": {"r²SCAN": 0.0}}], "lowest_form_over_the_lowest_state_of_F_here_eV": {"r²SCAN": 0.0, "PBEsol": 0.0, "RPBE": 0.0}}, {"defect": "F in place of Cu, with one Cu vacancy", "searched": {"PET-MAD": {"starts": 20, "forms": 7, "paths": 67}, "r²SCAN": {"forms": 2, "paths": 1, "further_tops_looked_at": 2}}, "forms": [{"form": "A", "F": {"neighbours_A": {"Cu": [2.17, 2.17, 2.18, 2.18]}, "next_atom_beyond_those_A": 2.86, "Voronoi_volume_A3": 13.8, "from_the_nearest_Cu_site_A": 1.26, "Bader_charge_e": -0.76}, "emptiest_Cu_site_before_it_was_emptied": {"neighbours_A": {"Cu": [2.53, 2.53, 2.53, 2.53, 2.53, 2.53, 2.53, 2.53, 2.53, 2.53, 2.53, 2.53]}, "next_atom_beyond_those_A": 3.58, "Voronoi_volume_A3": 11.4}, "nearest_atom_to_that_site_now_A": 1.27, "F_to_that_A": 1.27, "over_the_lowest_form_eV": {"r²SCAN": 0.0}}, {"form": "B", "F": {"neighbours_A": {"Cu": [2.22, 2.24, 2.35, 2.46, 2.48, 2.57, 2.65, 2.69, 2.7]}, "next_atom_beyond_those_A": 2.8, "Voronoi_volume_A3": 11.7, "from_the_nearest_Cu_site_A": 0.42, "Bader_charge_e": -0.76}, "emptiest_Cu_site_before_it_was_emptied": {"neighbours_A": {"Cu": [2.53, 2.53, 2.53, 2.53, 2.53, 2.53, 2.53, 2.53, 2.53, 2.53, 2.53, 2.53]}, "next_atom_beyond_those_A": 3.58, "Voronoi_volume_A3": 11.4}, "nearest_atom_to_that_site_now_A": 2.46, "F_to_that_A": 4.62, "over_the_lowest_form_eV": {"r²SCAN": 0.69}}], "lowest_form_over_the_lowest_state_of_F_here_eV": {"r²SCAN": 0.45, "PBEsol": 0.59, "RPBE": 0.4}, "main_hops": [{"hop": 1, "between_forms": ["A", "B"], "atoms_that_move_A": [["Cu", 2.44], ["F", 1.36]], "F_at_the_top": {"neighbours_A": {"Cu": [2.08, 2.16, 2.25, 2.45, 2.47, 2.63]}, "next_atom_beyond_those_A": 2.83, "Voronoi_volume_A3": 12.4, "Bader_charge_e": -0.76}, "top_over_its_two_ends_eV": {"r²SCAN": [1.04, 0.35]}, "top_over_the_lowest_form_eV": {"r²SCAN": 1.04}}], "lowest_route_in_any_direction": {"hops_in_a_repeat": 6, "repeat_A": 2.53, "highest_hop": 1, "migration_barrier_eV": {"r²SCAN": 1.04, "PBEsol": 1.06, "RPBE": 0.91}}}, {"defect": "F as an interstitial", "searched": {"PET-MAD": {"starts": 23, "forms": 2, "paths": 8}, "r²SCAN": {"forms": 2, "paths": 1}}, "forms": [{"form": "A", "F": {"neighbours_A": {"Cu": [2.05, 2.06, 2.06, 2.06, 2.06, 2.06]}, "next_atom_beyond_those_A": 3.12, "Voronoi_volume_A3": 8.6, "Bader_charge_e": -0.8}, "over_the_lowest_form_eV": {"r²SCAN": 0.0}}, {"form": "B", "F": {"neighbours_A": {"Cu": [1.92, 1.92, 1.93, 1.93]}, "next_atom_beyond_those_A": 2.99, "Voronoi_volume_A3": 9.8, "Bader_charge_e": -0.76}, "over_the_lowest_form_eV": {"r²SCAN": 0.01}}], "lowest_form_over_the_lowest_state_of_F_here_eV": {"r²SCAN": 0.9, "PBEsol": 1.0, "RPBE": 0.87}, "main_hops": [{"hop": 1, "between_forms": ["B", "A"], "atoms_that_move_A": [["F", 1.56]], "F_at_the_top": {"neighbours_A": {"Cu": [1.91, 1.92, 1.92]}, "next_atom_beyond_those_A": 2.33, "Voronoi_volume_A3": 9.3, "Bader_charge_e": -0.78}, "top_over_its_two_ends_eV": {"r²SCAN": [0.2, 0.21]}, "top_over_the_lowest_form_eV": {"r²SCAN": 0.21}}], "lowest_route_in_any_direction": {"hops_in_a_repeat": 2, "repeat_A": 2.53, "highest_hop": 1, "migration_barrier_eV": {"r²SCAN": 0.21, "PBEsol": 0.21, "RPBE": 0.16}}}], "at_the_boundary": [{"defect": "F on a site", "searched": {"PET-MAD": {"starts": 25, "forms": 9}, "r²SCAN": {"forms": 1}}, "forms": [{"form": "A", "F": {"height_A": 0.87, "neighbours_A": {"Cu": [2.04, 2.11, 2.18, 2.21]}, "next_atom_beyond_those_A": 2.72, "Voronoi_volume_A3": 12.5, "from_the_nearest_Cu_site_A": 0.88, "Bader_charge_e": -0.77}, "over_the_lowest_form_eV": {"r²SCAN": 0.0}}], "lowest_form_over_the_lowest_state_of_F_here_eV": {"r²SCAN": 0.0, "PBEsol": 0.0, "RPBE": 0.0}}, {"defect": "F in place of Cu, with one Cu vacancy", "searched": {"PET-MAD": {"starts": 202, "forms": 155, "paths": 393}, "r²SCAN": {"forms": 9, "paths": 9, "further_tops_looked_at": 19}}, "forms": [{"form": "A", "F": {"height_A": 0.54, "neighbours_A": {"Cu": [1.97, 2.09, 2.1]}, "next_atom_beyond_those_A": 2.75, "Voronoi_volume_A3": 13.6, "from_the_nearest_Cu_site_A": 1.21, "Bader_charge_e": -0.77}, "emptiest_Cu_site_before_it_was_emptied": {"height_A": 1.15, "neighbours_A": {"Cu": [2.29, 2.42, 2.44, 2.44, 2.44, 2.51, 2.52, 2.52, 2.65, 2.65]}, "next_atom_beyond_those_A": 3.43, "Voronoi_volume_A3": 11.9}, "nearest_atom_to_that_site_now_A": 1.3, "F_to_that_A": 1.3, "over_the_lowest_form_eV": {"r²SCAN": 0.0}}, {"form": "B", "F": {"height_A": 0.79, "neighbours_A": {"Cu": [2.05, 2.06, 2.1, 2.3]}, "next_atom_beyond_those_A": 2.63, "Voronoi_volume_A3": 12.8, "from_the_nearest_Cu_site_A": 1.21, "Bader_charge_e": -0.78}, "emptiest_Cu_site_before_it_was_emptied": {"height_A": 1.15, "neighbours_A": {"Cu": [2.29, 2.42, 2.44, 2.44, 2.44, 2.51, 2.52, 2.52, 2.65, 2.65]}, "next_atom_beyond_those_A": 3.43, "Voronoi_volume_A3": 11.9}, "nearest_atom_to_that_site_now_A": 2.05, "F_to_that_A": 2.48, "over_the_lowest_form_eV": {"r²SCAN": 0.11}}, {"form": "C", "F": {"height_A": 1.05, "neighbours_A": {"Cu": [2.11, 2.15, 2.15, 2.38]}, "next_atom_beyond_those_A": 2.69, "Voronoi_volume_A3": 13.9, "from_the_nearest_Cu_site_A": 0.98, "Bader_charge_e": -0.77}, "emptiest_Cu_site_before_it_was_emptied": {"height_A": 2.71, "neighbours_A": {"Cu": [2.44, 2.44, 2.5, 2.51, 2.51, 2.52, 2.52, 2.54, 2.56, 2.56, 2.56, 2.89]}, "next_atom_beyond_those_A": 3.55, "Voronoi_volume_A3": 11.6}, "nearest_atom_to_that_site_now_A": 1.9, "F_to_that_A": 1.9, "over_the_lowest_form_eV": {"r²SCAN": 0.16}}, {"form": "D", "F": {"height_A": 0.8, "neighbours_A": {"Cu": [2.03, 2.06, 2.08, 2.33]}, "next_atom_beyond_those_A": 2.78, "Voronoi_volume_A3": 12.7, "from_the_nearest_Cu_site_A": 0.97, "Bader_charge_e": -0.78}, "emptiest_Cu_site_before_it_was_emptied": {"height_A": 0.0, "neighbours_A": {"Cu": [2.41, 2.41, 2.43, 2.43, 2.43, 2.43, 2.51, 2.51, 2.56, 2.56]}, "next_atom_beyond_those_A": 3.46, "Voronoi_volume_A3": 11.4}, "nearest_atom_to_that_site_now_A": 2.26, "F_to_that_A": 2.82, "over_the_lowest_form_eV": {"r²SCAN": 0.28}}, {"form": "E", "F": {"height_A": 0.95, "neighbours_A": {"Cu": [2.18, 2.19, 2.34, 2.4, 2.44]}, "next_atom_beyond_those_A": 3.01, "Voronoi_volume_A3": 13.9, "from_the_nearest_Cu_site_A": 1.18, "Bader_charge_e": -0.77}, "emptiest_Cu_site_before_it_was_emptied": {"height_A": 0.0, "neighbours_A": {"Cu": [2.41, 2.41, 2.43, 2.43, 2.43, 2.43, 2.51, 2.51, 2.56, 2.56]}, "next_atom_beyond_those_A": 3.46, "Voronoi_volume_A3": 11.4}, "nearest_atom_to_that_site_now_A": 1.32, "F_to_that_A": 1.32, "over_the_lowest_form_eV": {"r²SCAN": 0.55}}], "lowest_form_over_the_lowest_state_of_F_here_eV": {"r²SCAN": 0.49, "PBEsol": 0.52, "RPBE": 0.38}, "main_hops": [{"hop": 1, "between_forms": ["B", "B"], "atoms_that_move_A": [["F", 1.31]], "F_at_the_top": {"height_A": 0.71, "neighbours_A": {"Cu": [2.03, 2.05, 2.14, 2.42, 2.44]}, "next_atom_beyond_those_A": 2.93, "Voronoi_volume_A3": 12.8, "Bader_charge_e": -0.78}, "top_over_its_two_ends_eV": {"r²SCAN": [0.03, 0.03]}, "top_over_the_lowest_form_eV": {"r²SCAN": 0.14}}, {"hop": 2, "between_forms": ["B", "C"], "atoms_that_move_A": [["Cu", 2.35]], "Cu_at_the_top": {"height_A": 1.95, "neighbours_A": {"F": [2.06], "Cu": [2.34, 2.34, 2.45, 2.65, 2.75]}, "next_atom_beyond_those_A": 2.79, "Voronoi_volume_A3": 13.8, "Bader_charge_e": 0.24}, "top_over_its_two_ends_eV": {"r²SCAN": [0.51, 0.47]}, "top_over_the_lowest_form_eV": {"r²SCAN": 0.62}}, {"hop": 3, "between_forms": ["one that isn't listed", "E"], "atoms_that_move_A": [["Cu", 2.41], ["Cu", 1.67], ["F", 1.02]], "F_at_the_top": {"height_A": 1.05, "neighbours_A": {"Cu": [2.08, 2.1, 2.13, 2.24]}, "next_atom_beyond_those_A": 2.74, "Voronoi_volume_A3": 12.7, "Bader_charge_e": -0.77}, "top_over_the_lowest_form_eV": {"r²SCAN": 0.82}}, {"hop": 4, "between_forms": ["E", "D"], "atoms_that_move_A": [["Cu", 2.28], ["F", 1.81]], "F_at_the_top": {"height_A": 0.52, "neighbours_A": {"Cu": [2.1, 2.11, 2.11]}, "next_atom_beyond_those_A": 2.59, "Voronoi_volume_A3": 11.8, "Bader_charge_e": -0.78}, "top_over_its_two_ends_eV": {"r²SCAN": [0.34, 0.6]}, "top_over_the_lowest_form_eV": {"r²SCAN": 0.89}}], "lowest_route_along_[001]": {"hops_in_a_repeat": 5, "repeat_A": {"[001]": 3.58, "[1-30]": 0.0}, "highest_hop": 2, "migration_barrier_eV": {"r²SCAN": 0.62, "PBEsol": 0.66, "RPBE": 0.57}}, "lowest_route_along_[1-30]": {"hops_in_a_repeat": 8, "repeat_A": {"[001]": 0.0, "[1-30]": 5.65}, "highest_hop": 4, "migration_barrier_eV": {"r²SCAN": 0.89, "PBEsol": 0.86, "RPBE": 0.78}}}, {"defect": "F as an interstitial", "searched": {"PET-MAD": {"starts": 68, "forms": 13, "paths": 96}, "r²SCAN": {"forms": 4, "paths": 4, "further_tops_looked_at": 5}}, "forms": [{"form": "A", "F": {"height_A": 0.86, "neighbours_A": {"Cu": [2.1, 2.14, 2.16, 2.17]}, "next_atom_beyond_those_A": 2.61, "Voronoi_volume_A3": 12.1, "Bader_charge_e": -0.77}, "host_atoms_well_off_their_sites": 1, "over_the_lowest_form_eV": {"r²SCAN": 0.0}}, {"form": "B", "F": {"height_A": 0.68, "neighbours_A": {"Cu": [1.98, 2.1, 2.11, 2.16, 2.41, 2.63, 2.65]}, "next_atom_beyond_those_A": 2.97, "Voronoi_volume_A3": 10.8, "Bader_charge_e": -0.77}, "over_the_lowest_form_eV": {"r²SCAN": 0.16}}, {"form": "C", "F": {"height_A": 0.69, "neighbours_A": {"Cu": [2.03, 2.03, 2.07]}, "next_atom_beyond_those_A": 2.47, "Voronoi_volume_A3": 11.4, "Bader_charge_e": -0.77}, "host_atoms_well_off_their_sites": 2, "over_the_lowest_form_eV": {"r²SCAN": 0.21}}, {"form": "D", "F": {"height_A": 0.03, "neighbours_A": {"Cu": [2.06, 2.13, 2.13, 2.37, 2.41]}, "next_atom_beyond_those_A": 2.83, "Voronoi_volume_A3": 12.0, "Bader_charge_e": -0.76}, "host_atoms_well_off_their_sites": 1, "over_the_lowest_form_eV": {"r²SCAN": 0.3}}], "lowest_form_over_the_lowest_state_of_F_here_eV": {"r²SCAN": 0.19, "PBEsol": 0.16, "RPBE": 0.2}, "main_hops": [{"hop": 1, "between_forms": ["A", "B"], "atoms_that_move_A": [["Cu", 1.65], ["F", 1.06]], "F_at_the_top": {"height_A": 0.82, "neighbours_A": {"Cu": [2.02, 2.08, 2.1, 2.37, 2.44, 2.56, 2.59]}, "next_atom_beyond_those_A": 3.15, "Voronoi_volume_A3": 11.3, "Bader_charge_e": -0.77}, "top_over_its_two_ends_eV": {"r²SCAN": [0.22, 0.06]}, "top_over_the_lowest_form_eV": {"r²SCAN": 0.22}}, {"hop": 2, "between_forms": ["A", "C"], "atoms_that_move_A": [["Cu", 1.59], ["F", 0.88]], "F_at_the_top": {"height_A": 1.09, "neighbours_A": {"Cu": [2.02, 2.06, 2.19, 2.28]}, "next_atom_beyond_those_A": 2.56, "Voronoi_volume_A3": 11.4, "Bader_charge_e": -0.77}, "top_over_its_two_ends_eV": {"r²SCAN": [0.35, 0.14]}, "top_over_the_lowest_form_eV": {"r²SCAN": 0.35}}, {"hop": 3, "between_forms": ["D", "B"], "atoms_that_move_A": [["F", 2.03], ["Cu", 1.77]], "F_at_the_top": {"height_A": 0.95, "neighbours_A": {"Cu": [1.98, 2.06, 2.25, 2.28, 2.36, 2.38, 2.54]}, "next_atom_beyond_those_A": 2.94, "Voronoi_volume_A3": 10.3, "Bader_charge_e": -0.78}, "top_over_its_two_ends_eV": {"r²SCAN": [0.25, 0.39]}, "top_over_the_lowest_form_eV": {"r²SCAN": 0.55}}, {"hop": 4, "between_forms": ["B", "D"], "atoms_that_move_A": [["F", 3.79], ["Cu", 1.35]], "F_at_the_top": {"height_A": 0.0, "neighbours_A": {"Cu": [1.98, 1.98, 1.99, 2.15]}, "next_atom_beyond_those_A": 2.54, "Voronoi_volume_A3": 11.1, "Bader_charge_e": -0.78}, "top_over_its_two_ends_eV": {"r²SCAN": [0.67, 0.53]}, "top_over_the_lowest_form_eV": {"r²SCAN": 0.83}}], "lowest_route_along_[001]": {"hops_in_a_repeat": 4, "repeat_A": {"[001]": 3.58, "[1-30]": 0.0}, "highest_hop": 2, "migration_barrier_eV": {"r²SCAN": 0.35, "PBEsol": 0.33, "RPBE": 0.3}}, "lowest_route_along_[1-30]": {"hops_in_a_repeat": 2, "repeat_A": {"[001]": 0.0, "[1-30]": 5.65}, "highest_hop": 4, "migration_barrier_eV": {"r²SCAN": 0.83, "PBEsol": 0.88, "RPBE": 0.73}}}], "result": {"in the perfect crystal": {"carried_in_r²SCAN_by": "F as an interstitial", "activation_energy_eV": {"r²SCAN": 1.11, "PBEsol": 1.21, "RPBE": 1.04}}, "along [001]": {"carried_in_r²SCAN_by": "F as an interstitial", "activation_energy_eV": {"r²SCAN": 0.54, "PBEsol": 0.49, "RPBE": 0.5}}, "along [1-30]": {"carried_in_r²SCAN_by": "F as an interstitial", "activation_energy_eV": {"r²SCAN": 1.02, "PBEsol": 1.04, "RPBE": 0.93}}, "segregation_energy_eV_negative_if_bound": {"r²SCAN": -1.1, "PBEsol": -1.01, "RPBE": -0.94}, "easiest_top_over_the_lowest_state_in_the_perfect_crystal_eV": {"r²SCAN": -0.57, "PBEsol": -0.52, "RPBE": -0.44}, "easiest_direction_less_the_perfect_crystal_eV": {"r²SCAN": -0.57, "PBEsol": -0.72, "RPBE": -0.54}, "agreement": "The methods agree on the sign. In r²SCAN, PBEsol and RPBE the activation energy is lower along the boundary. They span 0.18 eV, or 25% of the largest.", "with_the_segregation_energy_counted": {"about": "That difference plus the segregation energy is the change in the activation energy of the flux of F, while it's dilute and in equilibrium with the perfect crystal. A strongly bound one soon fills its sites, and then gains less.", "easiest_direction_less_the_perfect_crystal_eV": {"r²SCAN": -1.67, "PBEsol": -1.73, "RPBE": -1.48}, "agreement": "The methods agree on the sign. In r²SCAN, PBEsol and RPBE that flux has a lower activation energy along the boundary. They span 0.25 eV, or 14% of the largest."}, "log10_rates": {"about": "The common logarithm of (kT/h) exp(−E/kT), per second, with that activation energy as E. The prefactor is assumed, and entropies and correlation are left out, so it may be off by a few powers of ten.", "at_100_C": {"easiest direction": {"r²SCAN": 5.6, "PBEsol": 6.3, "RPBE": 6.1, "spread": 0.7}, "perfect crystal": {"r²SCAN": -2.1, "PBEsol": -3.5, "RPBE": -1.2, "spread": 2.3}}, "at_400_C": {"easiest direction": {"r²SCAN": 9.1, "PBEsol": 9.5, "RPBE": 9.4, "spread": 0.4}, "perfect crystal": {"r²SCAN": 4.8, "PBEsol": 4.1, "RPBE": 5.4, "spread": 1.3}}}}, "structures": {"of": "F as an interstitial, at the boundary, relaxed in r²SCAN", "cell_A": [[7.1513, 5.6536, 0.0], [-7.1513, 5.6536, 0.0], [0.0, 0.0, 23.2678]], "boundary_at_z_A": 11.63, "symbols": "Cu Cu Cu Cu Cu Cu Cu Cu Cu Cu Cu Cu Cu Cu Cu Cu Cu Cu Cu Cu Cu Cu Cu Cu Cu Cu Cu Cu Cu Cu Cu Cu Cu Cu Cu Cu Cu Cu Cu Cu Cu Cu Cu Cu Cu Cu Cu Cu Cu Cu Cu Cu Cu Cu Cu Cu Cu Cu Cu Cu Cu Cu Cu Cu Cu Cu Cu Cu Cu Cu Cu Cu Cu Cu Cu Cu Cu Cu Cu Cu Cu Cu Cu Cu Cu Cu Cu Cu Cu Cu Cu Cu Cu Cu Cu Cu Cu Cu Cu Cu Cu Cu Cu Cu Cu Cu Cu Cu Cu Cu Cu Cu Cu Cu Cu Cu Cu Cu Cu Cu Cu Cu Cu Cu Cu Cu Cu Cu Cu Cu Cu Cu Cu Cu Cu Cu Cu Cu Cu Cu Cu Cu Cu Cu Cu Cu Cu Cu Cu Cu Cu Cu Cu Cu Cu Cu Cu Cu Cu Cu F", "lowest_form_A": [[-0.89, 10.37, 0.0], [-2.68, 6.55, 0.0], [-2.68, 8.78, 1.15], [-0.89, 7.06, 1.56], [-0.89, 7.06, 21.7], [-2.68, 8.78, 22.12], [2.68, 4.71, 0.0], [0.89, 0.9, 0.0], [0.89, 3.13, 1.15], [2.68, 1.4, 1.56], [2.68, 1.4, 21.7], [0.89, 3.13, 22.12], [2.68, 10.37, 0.0], [0.89, 6.55, 0.0], [0.89, 8.78, 1.15], [2.68, 7.06, 1.56], [2.68, 7.06, 21.7], [0.89, 8.78, 22.12], [6.26, 10.37, 0.0], [4.47, 6.55, 0.0], [4.47, 8.78, 1.15], [6.26, 7.06, 1.56], [6.26, 7.06, 21.7], [4.47, 8.78, 22.12], [-2.69, 11.02, 2.1], [-0.9, 9.36, 2.69], [-2.69, 7.63, 3.28], [-0.9, 5.96, 3.82], [-2.7, 9.92, 4.39], [-0.91, 8.23, 4.95], [-2.71, 6.55, 5.5], [-0.93, 10.5, 6.09], [-2.7, 8.8, 6.67], [-0.91, 7.12, 7.2], [-2.71, 11.09, 7.83], [-0.92, 9.41, 8.36], [-2.67, 7.61, 8.95], [-0.83, 6.0, 9.49], [-2.67, 9.91, 10.11], [-0.83, 8.18, 10.49], [-2.71, 6.66, 11.62], [-0.86, 10.32, 11.68], [-0.87, 8.09, 12.8], [-2.66, 9.78, 13.25], [-0.88, 5.89, 13.78], [-2.66, 7.54, 14.38], [-0.86, 9.27, 14.95], [-2.65, 10.96, 15.49], [-0.87, 7.01, 16.06], [-2.66, 8.71, 16.63], [-0.87, 10.41, 17.19], [-2.66, 6.46, 17.76], [-0.88, 8.16, 18.31], [-2.67, 9.86, 18.89], [-0.88, 5.91, 19.45], [-2.67, 7.59, 19.99], [-0.89, 9.34, 20.57], [-2.67, 11.0, 21.18], [0.89, 5.36, 2.1], [2.68, 3.71, 2.7], [0.88, 1.97, 3.29], [2.66, 0.3, 3.82], [0.89, 4.26, 4.39], [2.66, 2.57, 4.97], [0.86, 0.88, 5.54], [2.68, 4.84, 6.1], [0.87, 3.15, 6.65], [2.65, 1.46, 7.24], [0.9, 5.4, 7.78], [2.69, 3.73, 8.36], [0.86, 2.08, 8.87], [2.59, 0.38, 9.53], [0.88, 4.33, 10.06], [2.7, 2.55, 10.5], [1.12, 0.7, 11.94], [2.63, 4.68, 11.66], [2.69, 2.48, 12.82], [0.88, 4.23, 13.23], [2.75, 0.21, 13.77], [0.95, 1.89, 14.4], [2.7, 3.63, 14.97], [0.91, 5.32, 15.51], [2.72, 1.35, 16.07], [0.92, 3.06, 16.65], [2.7, 4.77, 17.2], [0.92, 0.8, 17.75], [2.7, 2.51, 18.32], [0.91, 4.21, 18.9], [2.69, 0.25, 19.45], [0.9, 1.94, 19.99], [2.69, 3.68, 20.57], [0.9, 5.35, 21.18], [0.89, 11.02, 2.09], [2.68, 9.37, 2.7], [0.89, 7.63, 3.29], [2.67, 5.95, 3.83], [0.88, 9.93, 4.37], [2.67, 8.23, 4.96], [0.89, 6.53, 5.53], [2.64, 10.52, 6.07], [0.87, 8.83, 6.63], [2.67, 7.11, 7.23], [0.83, 11.11, 7.81], [2.63, 9.44, 8.32], [0.86, 7.66, 8.81], [2.69, 5.97, 9.56], [0.86, 9.99, 10.06], [2.45, 8.17, 10.45], [0.87, 6.51, 11.7], [2.81, 10.31, 11.62], [2.71, 8.06, 12.78], [0.96, 9.8, 13.2], [2.69, 5.85, 13.8], [0.92, 7.54, 14.36], [2.72, 9.27, 14.95], [0.94, 10.95, 15.49], [2.72, 7.01, 16.04], [0.92, 8.71, 16.63], [2.71, 10.41, 17.2], [0.92, 6.46, 17.75], [2.7, 8.15, 18.31], [0.91, 9.86, 18.89], [2.7, 5.91, 19.45], [0.9, 7.59, 19.99], [2.69, 9.33, 20.57], [0.9, 11.0, 21.17], [4.46, 11.02, 2.1], [6.25, 9.36, 2.7], [4.46, 7.63, 3.29], [6.24, 5.95, 3.82], [4.46, 9.93, 4.39], [6.24, 8.23, 4.97], [4.45, 6.53, 5.54], [6.26, 10.5, 6.07], [4.44, 8.82, 6.65], [6.2, 7.13, 7.26], [4.45, 11.12, 7.68], [6.23, 9.41, 8.35], [4.4, 7.74, 8.94], [6.13, 6.02, 9.57], [4.45, 10.2, 9.85], [4.64, 8.47, 11.32], [4.43, 6.24, 11.95], [6.19, 10.44, 11.61], [6.42, 8.11, 12.77], [4.53, 9.84, 13.32], [6.32, 5.86, 13.78], [4.54, 7.52, 14.31], [6.31, 9.27, 14.95], [4.5, 10.97, 15.52], [6.29, 7.0, 16.06], [4.5, 8.7, 16.61], [6.28, 10.41, 17.2], [4.49, 6.45, 17.75], [6.27, 8.16, 18.31], [4.48, 9.86, 18.89], [6.27, 5.9, 19.45], [4.48, 7.59, 19.99], [6.26, 9.34, 20.57], [4.48, 11.0, 21.17], [-0.12, 1.93, 10.77]], "top_of_the_easiest_route_A": [[-0.89, 10.37, 0.0], [-2.68, 6.55, 0.0], [-2.68, 8.78, 1.15], [-0.89, 7.06, 1.56], [-0.89, 7.06, 21.7], [-2.68, 8.78, 22.12], [2.68, 4.71, 0.0], [0.89, 0.9, 0.0], [0.89, 3.13, 1.15], [2.68, 1.4, 1.56], [2.68, 1.4, 21.7], [0.89, 3.13, 22.12], [2.68, 10.37, 0.0], [0.89, 6.55, 0.0], [0.89, 8.78, 1.15], [2.68, 7.06, 1.56], [2.68, 7.06, 21.7], [0.89, 8.78, 22.12], [6.26, 10.37, 0.0], [4.47, 6.55, 0.0], [4.47, 8.78, 1.15], [6.26, 7.06, 1.56], [6.26, 7.06, 21.7], [4.47, 8.78, 22.12], [-2.68, 11.01, 2.1], [-0.9, 9.34, 2.7], [-2.69, 7.6, 3.28], [-0.9, 5.93, 3.81], [-2.69, 9.88, 4.39], [-0.9, 8.18, 4.96], [-2.7, 6.49, 5.5], [-0.91, 10.43, 6.09], [-2.71, 8.73, 6.66], [-0.9, 7.06, 7.21], [-2.72, 10.98, 7.8], [-0.91, 9.29, 8.34], [-2.72, 7.57, 8.95], [-0.88, 5.95, 9.46], [-2.73, 9.81, 10.12], [-0.89, 8.12, 10.48], [-2.76, 6.69, 11.64], [-0.88, 10.32, 11.63], [-0.88, 8.13, 12.78], [-2.69, 9.85, 13.18], [-0.9, 6.0, 13.86], [-2.7, 7.62, 14.36], [-0.87, 9.35, 14.9], [-2.62, 11.05, 15.44], [-0.89, 7.1, 16.08], [-2.66, 8.78, 16.62], [-0.88, 10.46, 17.18], [-2.68, 6.52, 17.76], [-0.88, 8.21, 18.32], [-2.67, 9.9, 18.89], [-0.88, 5.94, 19.45], [-2.68, 7.62, 19.99], [-0.89, 9.36, 20.57], [-2.67, 11.01, 21.17], [0.89, 5.36, 2.09], [2.68, 3.69, 2.7], [0.88, 1.95, 3.28], [2.67, 0.27, 3.81], [0.89, 4.23, 4.37], [2.67, 2.53, 4.96], [0.87, 0.82, 5.52], [2.67, 4.78, 6.09], [0.87, 3.1, 6.63], [2.65, 1.39, 7.23], [0.9, 5.36, 7.78], [2.64, 3.66, 8.35], [0.84, 1.96, 8.85], [2.62, 0.27, 9.52], [0.79, 4.25, 10.03], [2.57, 2.46, 10.5], [1.21, 0.6, 11.74], [2.51, 4.61, 11.64], [2.6, 2.51, 12.83], [0.91, 4.47, 13.36], [2.68, 0.28, 13.77], [0.89, 1.98, 14.41], [2.7, 3.72, 14.97], [0.93, 5.42, 15.56], [2.69, 1.42, 16.06], [0.91, 3.13, 16.64], [2.72, 4.83, 17.2], [0.9, 0.85, 17.73], [2.69, 2.56, 18.31], [0.9, 4.26, 18.89], [2.68, 0.28, 19.44], [0.9, 1.96, 19.98], [2.68, 3.7, 20.57], [0.9, 5.36, 21.17], [0.88, 11.01, 2.09], [2.68, 9.35, 2.7], [0.89, 7.6, 3.28], [2.68, 5.92, 3.82], [0.88, 9.88, 4.38], [2.68, 8.18, 4.96], [0.9, 6.48, 5.52], [2.66, 10.45, 6.07], [0.89, 8.74, 6.64], [2.68, 7.04, 7.24], [0.87, 10.99, 7.79], [2.67, 9.34, 8.31], [0.91, 7.59, 8.91], [2.68, 5.89, 9.54], [0.93, 9.84, 10.11], [2.72, 8.11, 10.45], [0.93, 6.62, 11.62], [2.9, 10.26, 11.63], [2.7, 8.12, 12.8], [0.94, 9.85, 13.18], [2.76, 5.95, 13.78], [0.92, 7.6, 14.36], [2.7, 9.34, 14.94], [0.9, 11.02, 15.46], [2.75, 7.08, 16.02], [0.92, 8.76, 16.61], [2.69, 10.46, 17.19], [0.92, 6.52, 17.76], [2.71, 8.2, 18.29], [0.91, 9.9, 18.88], [2.7, 5.94, 19.45], [0.91, 7.62, 19.99], [2.69, 9.35, 20.56], [0.9, 11.01, 21.17], [4.46, 11.01, 2.09], [6.25, 9.35, 2.69], [4.46, 7.6, 3.28], [6.25, 5.92, 3.82], [4.46, 9.89, 4.38], [6.24, 8.19, 4.95], [4.45, 6.47, 5.52], [6.25, 10.47, 6.05], [4.46, 8.75, 6.63], [6.22, 7.03, 7.2], [4.45, 11.05, 7.71], [6.24, 9.35, 8.27], [4.48, 7.62, 8.89], [6.2, 5.79, 9.45], [4.51, 10.01, 9.88], [4.85, 8.49, 11.65], [4.23, 6.22, 11.7], [6.21, 10.59, 11.67], [7.19, 8.31, 12.26], [4.52, 10.02, 13.38], [6.33, 6.0, 13.64], [4.62, 7.64, 14.21], [6.31, 9.35, 14.92], [4.47, 11.06, 15.55], [6.27, 7.06, 16.03], [4.51, 8.76, 16.58], [6.27, 10.48, 17.2], [4.5, 6.5, 17.73], [6.27, 8.2, 18.3], [4.48, 9.9, 18.87], [6.27, 5.93, 19.44], [4.48, 7.61, 19.98], [6.26, 9.36, 20.57], [4.47, 11.01, 21.17], [-0.68, 1.85, 10.55]]}, "run_times": ["search for forms and paths on the learned potential PET-MAD, 19 runs (107 to 161 atoms): 2 to 386 s each on 8 vCPUs (AMD EPYC, Intel Xeon).", "search for forms and paths on the learned potential PET-MAD, 2 runs (159 to 161 atoms): 1,479 to 2,809 s each on 16 vCPUs (AMD EPYC, Intel Xeon).", "force constants on the learned potential PET-MAD, from which DFT's optimiser starts, 15 runs (159 to 161 atoms): 47 to 158 s each on 8 vCPUs (AMD EPYC, Intel Xeon).", "r²SCAN relaxations of forms, paths and saddles in the DFT code, 19 runs (159 to 161 atoms): 13 to 95 s each on one H100.", "r²SCAN single point, with a search for lower electronic states, in the DFT code, 25 runs (107 to 161 atoms): 37 to 78 s each on one H100.", "PBEsol stresses of the perfect crystal, for its lattice, in the DFT code (1 atoms): 4 s on 16 vCPUs (AMD EPYC).", "PBEsol single point, with a search for lower electronic states, in the DFT code, 14 runs (107 to 161 atoms): 23 to 37 s each on one H100.", "RPBE stresses of the perfect crystal, for its lattice, in the DFT code (1 atoms): 5 s on 16 vCPUs (AMD EPYC).", "RPBE single point, with a search for lower electronic states, in the DFT code, 14 runs (107 to 161 atoms): 25 to 41 s each on one H100.", "r²SCAN single point, with a search for lower electronic states, in the DFT code (160 atoms): 75 s on one H200.", "r²SCAN relaxations of forms, paths and saddles in the DFT code, 7 runs (107 to 109 atoms): 217 to 659 s each on 8 vCPUs (AMD EPYC 9755, Intel Xeon).", "r²SCAN single point, with a search for lower electronic states, in the DFT code (108 atoms): 474 s on 16 vCPUs (AMD EPYC).", "PBEsol single point, with a search for lower electronic states, in the DFT code (108 atoms): 281 s on 16 vCPUs (AMD EPYC).", "RPBE single point, with a search for lower electronic states, in the DFT code (108 atoms): 298 s on 16 vCPUs (AMD EPYC)."]}